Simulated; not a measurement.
{"material": "F-43m BeSe(110) on Ia-3 Gd₂O₃(110)", "family": "junctions of semiconductors and insulators", "design": {"substrate": "Gd2O3", "film": "BeSe", "fit": 1}, "method": "One abrupt interface between two stoichiometric slabs in vacuum, at 0 K, with the film strained to the substrate. Indices are on the axes of each space group's standard setting. Each crystal was relaxed beforehand in r²SCAN+rVV10 in VASP. The learned potential PET-MAD ranked its faces and endings, and with D3 chose the arrangement, and but for magnetic metals and some other magnets set the film's thinning and inner displacements and each slab's far face, which DFT holds as they are. r²SCAN+rVV10 in our DFT code (PAW, 480 eV, dipole correction) relaxed up to 6 Å on each side of the interface, and the same atoms of each slab alone, for up to three pairs of endings. The values are those of the pair with the highest work of separation less the cost of its two cuts, which is the potential's less what the bare slabs gain in DFT. Band edges are those of the unstrained bulk crystals in HSE06, plus any spin–orbit shift from r²SCAN in VASP, lined up by the atoms' potentials in each slab's middle, and followed to the interface along any field there.", "check_against_measurements": {"summary": "The valence offsets were compared with published measurements on 103 pairs, whatever face was measured, and the conduction offsets on 40, many of them derived from measured gaps. They were 0.91 and 0.93 eV off (root mean square). Half of the valence offsets were within 0.38 eV, but 19 missed by over 1 eV, and the worst by 3.9 eV. Sorted afterwards, those with a face that is said to be made neutral by a partly filled plane, or with a warning of a field, did no better than predicting no change, and those with a gap of over 6 eV were about 1.2 eV off. The work and the dipole are unchecked. About a fifth of the library was added after this comparison: most of its magnets, ordered alloys and semimetals, every crystal of over 24 atoms, and those with Pr, Nd or a noble gas.", "properties": {"valence offset": {"bar": "missed, with a mean error in a change of 0.92 eV, against a bar of 0.35 and 1.76 for predicting no change", "least_change_taken_as_resolved": "0.95 eV"}, "conduction offset": {"bar": "missed, with a mean error in a change of 0.70 eV, against a bar of 0.35 and 1.42 for predicting no change", "least_change_taken_as_resolved": "0.95 eV"}}}, "known_limit": "Where our DFT code holds a lanthanide's 4f shell in the core, it uses pslibrary's PAW files with an added f projector. That projector was set by agreement with VASP, so a repeat in VASP isn't wholly independent. Our DFT code often warns that a k-mesh, which is shifted off Γ, lacks the crystal's symmetry. For 107 bulk crystals with that warning, the HSE06 gaps were within 0.1 eV of VASP's. Its effect on the slabs is untested.", "warnings": ["The 4f electrons of Gd are held in the core, as for a trivalent atom, by pslibrary's PAW files with an added f projector that was set by agreement with VASP.", "Only those faces of Gd₂O₃ that have small cells were tried, so it may have one of lower energy.", "Nothing tests how far the two crystals would react in time, or whether this interface could be grown. Other faces, endings or oxygen contents can give very different values."], "substrate": {"formula": "Gd2O3", "space_group": "Ia-3", "lattice_lengths_A": [10.717, 10.717, 10.717], "face": "(110)", "cells_in_the_ending": 1, "outer_planes_before_relaxing": "Gd₃O₃, GdO₃ at 0.4 Å, GdO₃ at 1.9 Å, Gd₃O₂ at 2.2 Å", "on_the_relaxed_bare_face": "each element's outermost atom lies at a depth of 0.0 Å for O and 0.0 Å for Gd", "hse06_gap_eV": 5.39, "r2scan_rvv10_gap_without_spin_orbit_coupling_eV": 4.34, "spin_orbit_coupling_included": true, "bare_ionisation_energy_eV": 5.69, "bare_electron_affinity_eV": 0.3}, "film": {"formula": "BeSe", "space_group": "F-43m", "lattice_lengths_A": [5.156, 5.156, 5.156], "face": "(110)", "cells_in_the_ending": 1, "outer_planes_before_relaxing": "BeSe, BeSe at 1.8 Å", "on_the_relaxed_bare_face": "each element's outermost atom lies at a depth of 0.0 Å for Se and 0.5 Å for Be", "note": "The lattice lengths are the unstrained crystal's, and the bare levels the strained film's.", "hse06_gap_eV": 3.34, "r2scan_rvv10_gap_without_spin_orbit_coupling_eV": 3.06, "spin_orbit_coupling_included": true, "bare_ionisation_energy_eV": 6.57, "bare_electron_affinity_eV": 3.23}, "fit": "4 cells of BeSe(110) on 1 of Gd₂O₃(110), with [1-11] along [1-1-1], in 81.2 Å² and 180 atoms; the film is strained by +3.9% and +3.9% in the plane and −1.4% along its normal", "values": {"valence_offset_eV": 2.18, "conduction_offset_eV": 0.12, "work_of_separation_J_per_m2": 1.96, "shortest_distance_across_A": 1.52, "interface_dipole_eV": 3.06, "alignment": "between types I and II, as the two conduction edges are nearly level"}, "standard_errors": {}, "definitions": {"valence_offset_eV": "The film's valence edge less the substrate's.", "conduction_offset_eV": "The film's conduction edge less the substrate's.", "work_of_separation_J_per_m2": "The energy to part the interface into two relaxed slabs, with the film still strained.", "shortest_distance_across_A": "The shortest distance between an atom of the substrate and one of the film.", "interface_dipole_eV": "How far joining raises the film's levels against the substrate's, from where a common vacuum level puts them."}, "search": ["the learned potential PET-MAD, with D3's dispersion, relaxed 32 placings of 2 pairs of endings, and has a work of separation of 2.02 J/m² for this one", "Gd₂O₃ ends, before relaxing and in one cell of its face, in Gd₃O₃, GdO₃ at 0.4 Å, GdO₃ at 1.9 Å, Gd₃O₂ at 2.2 Å", "BeSe ends, before relaxing and in one cell of its face, in BeSe, BeSe at 1.8 Å", "the potential has no spin, and was given Y in place of Gd"], "other_endings": ["in the same DFT with Gd₂O₃ ending in GdO₃, Gd₃O₂ at 0.4 Å, O at 0.6 Å, Gd₃O₃ at 2.1 Å, which ranks 0.19 J/m² behind: valence offset +1.54 eV, conduction offset −0.51 eV, dipole +2.22 eV and work of separation 1.78 J/m², with a bare ionisation energy of 5.90 eV for Gd₂O₃ and Be–O nearest across (its joined cell's furthest atom, of Be, moved 0.70 Å)"], "bonding": "shortest distance across 1.52 Å (Be–O, the film's atom first); contacts within 1.17 times their covalent radii and 0.7 Å of both atoms' shortest: Be–O 4.9 per nm² at 1.52–1.58 Å, Se–Gd 7.4 per nm² at 2.80–3.61 Å", "structure": {"cell_A": [[9.281, 0.0, 0.0], [-3.094, 8.75, 0.0], [0.0, 0.0, 48.0]], "symbols": "O Gd O O Gd Gd O O Gd O Gd O O O Gd Gd O O O Gd O Gd O O Gd Gd O O Gd O Gd O O O Gd Gd O O O Gd O Gd O O Gd Gd O O Gd O Gd O O O Gd Gd O O O Gd O Gd O O Gd Gd O O Gd O Gd O O O Gd Gd O O O Gd O Gd O O Gd Gd O O Gd O Gd O O O Gd Gd O O O Gd Be Se Be Se Be Se Be Se Be Se Be Se Be Se Be Se Be Se Be Se Be Se Be Se Be Se Be Se Be Se Be Se Be Se Be Se Be Se Be Se Be Se Be Se Be Se Be Se Be Se Be Se Be Se Be Se Be Se Be Se Be Se Be Se Be Se Be Se Be Se Be Se Be Se Be Se Be Se Be Se", "substrate_atoms": 100, "positions_from_the_learned_potential_A": [[0.88, 4.3, 6.53], [4.34, 0.21, 6.73], [3.85, 2.33, 6.59], [6.72, 5.98, 6.76], [1.56, 2.26, 6.9], [4.66, 6.6, 6.92], [2.48, 7.08, 6.81], [-0.64, 2.02, 7.1], [-1.24, 4.23, 7.06], [2.29, 0.02, 7.13], [1.75, 5.41, 8.22], [5.31, 7.93, 8.43], [5.32, 0.85, 8.51], [4.09, 5.29, 8.5], [4.47, 3.04, 8.6], [-1.75, 7.35, 8.51], [6.68, 3.42, 8.73], [2.13, 3.16, 8.8], [-0.47, 5.47, 8.75], [7.56, 1.28, 8.83], [-0.74, 8.64, 10.15], [4.43, 6.73, 10.27], [2.1, 6.54, 10.23], [-0.47, 2.34, 10.4], [-1.54, 4.38, 10.48], [4.63, 0.0, 10.5], [6.66, 6.42, 10.54], [4.1, 2.22, 10.72], [1.75, 2.04, 10.71], [6.93, 0.08, 10.8], [-1.35, 7.52, 12.08], [6.68, 3.27, 12.16], [4.1, 5.64, 12.17], [-0.49, 5.32, 12.25], [1.74, 5.74, 12.32], [7.93, 1.37, 12.32], [2.08, 3.5, 12.39], [0.86, 7.94, 12.48], [0.86, 0.82, 12.49], [4.45, 3.42, 12.56], [3.95, 8.74, 13.9], [7.54, 4.51, 13.98], [-2.35, 6.8, 13.99], [3.83, 1.87, 14.12], [4.64, 6.56, 14.22], [1.55, 2.19, 14.22], [-0.74, 2.5, 14.31], [2.35, 6.32, 14.44], [1.74, 8.61, 14.45], [5.33, 4.38, 14.54], [7.93, 0.96, 15.87], [2.24, 3.55, 15.94], [-0.86, 5.19, 15.96], [1.01, 0.88, 16.04], [-1.74, 7.38, 16.11], [4.45, 3.01, 16.11], [0.49, 7.81, 16.18], [5.18, 7.49, 16.26], [5.7, 1.11, 16.28], [1.35, 5.61, 16.35], [5.45, 4.3, 17.69], [1.35, 2.32, 17.77], [8.27, 2.14, 17.78], [2.6, 6.7, 17.91], [4.64, 0.0, 18.01], [-1.55, 4.38, 18.01], [3.58, 2.05, 18.1], [-2.08, 6.61, 18.23], [4.83, 6.43, 18.24], [0.74, 4.45, 18.32], [4.83, 3.15, 19.65], [0.46, 7.67, 19.71], [1.01, 1.26, 19.71], [5.69, 0.95, 19.83], [7.91, 1.35, 19.83], [1.74, 5.75, 19.84], [5.18, 7.88, 19.93], [7.08, 3.56, 19.99], [3.94, 5.21, 19.98], [-1.77, 7.81, 20.07], [0.84, 4.36, 21.45], [4.37, 0.13, 21.5], [3.76, 2.33, 21.49], [6.88, 6.27, 21.69], [1.53, 2.16, 21.74], [4.57, 6.54, 21.72], [2.31, 6.94, 21.78], [8.61, 1.78, 21.94], [-1.4, 4.23, 21.93], [-0.94, 8.7, 22.06], [1.75, 5.32, 23.28], [5.25, 7.82, 23.73], [5.19, 0.78, 23.62], [3.85, 5.0, 22.94], [4.43, 3.08, 23.55], [-1.81, 7.37, 23.53], [6.48, 3.06, 22.97], [2.09, 3.11, 23.79], [-0.57, 5.54, 23.86], [7.4, 1.23, 23.65], [-1.41, 7.93, 40.95], [-0.43, 6.03, 41.47], [-1.19, 4.96, 39.67], [2.69, 0.61, 39.63], [-1.19, 8.24, 37.82], [-0.41, 6.06, 37.83], [-1.19, 4.96, 36.04], [2.69, 0.6, 36.04], [-1.19, 8.24, 34.24], [-0.41, 6.07, 34.24], [-1.19, 4.96, 32.45], [2.69, 0.6, 32.45], [-1.19, 8.24, 30.65], [-0.41, 6.07, 30.65], [-1.2, 4.95, 28.87], [2.69, 0.61, 28.89], [-1.23, 8.2, 27.17], [-0.39, 6.06, 27.11], [-1.08, 4.96, 25.21], [2.57, 0.48, 25.37], [1.68, 5.75, 40.95], [2.66, 3.84, 41.47], [1.9, 2.78, 39.67], [2.69, 7.17, 39.63], [1.9, 6.05, 37.82], [2.68, 3.88, 37.83], [1.9, 2.77, 36.04], [2.69, 7.16, 36.04], [1.9, 6.05, 34.24], [2.69, 3.88, 34.24], [1.9, 2.77, 32.45], [2.69, 7.16, 32.45], [1.9, 6.05, 30.65], [2.69, 3.88, 30.65], [1.92, 2.77, 28.84], [2.7, 7.17, 28.89], [1.89, 6.0, 27.16], [2.71, 3.85, 27.01], [1.76, 2.62, 25.19], [2.63, 7.07, 25.4], [7.87, 1.37, 40.95], [5.75, 8.22, 41.47], [5.0, 7.15, 39.67], [-0.4, 2.8, 39.63], [8.09, 1.68, 37.82], [5.78, 8.25, 37.83], [5.0, 7.15, 36.04], [-0.41, 2.79, 36.04], [8.09, 1.68, 34.24], [5.78, 8.26, 34.24], [5.0, 7.15, 32.45], [-0.41, 2.79, 32.45], [8.09, 1.68, 30.65], [5.78, 8.26, 30.65], [4.99, 7.15, 28.85], [-0.4, 2.79, 28.9], [8.04, 1.66, 27.17], [5.74, 8.27, 27.04], [4.88, 7.13, 25.1], [-0.44, 2.79, 25.47], [4.78, 3.56, 40.95], [5.75, 1.66, 41.47], [5.0, 0.59, 39.67], [5.78, 4.98, 39.63], [4.99, 3.86, 37.82], [5.78, 1.69, 37.83], [5.0, 0.59, 36.04], [5.78, 4.98, 36.04], [5.0, 3.87, 34.24], [5.78, 1.7, 34.24], [5.0, 0.59, 32.45], [5.78, 4.98, 32.45], [5.0, 3.87, 30.65], [5.78, 1.7, 30.65], [5.0, 0.6, 28.81], [5.78, 4.98, 28.88], [5.04, 3.91, 27.07], [5.75, 1.7, 26.94], [4.77, 0.25, 24.98], [5.88, 5.09, 25.36]], "relaxed_positions_A": [[0.88, 4.3, 6.53], [4.34, 0.21, 6.73], [3.85, 2.33, 6.59], [6.72, 5.98, 6.76], [1.56, 2.26, 6.9], [4.66, 6.6, 6.92], [2.48, 7.08, 6.81], [-0.64, 2.02, 7.1], [-1.24, 4.23, 7.06], [2.29, 0.02, 7.13], [1.75, 5.41, 8.22], [5.31, 7.93, 8.43], [5.32, 0.85, 8.51], [4.09, 5.29, 8.5], [4.47, 3.04, 8.6], [-1.75, 7.35, 8.51], [6.68, 3.42, 8.73], [2.13, 3.16, 8.8], [-0.47, 5.47, 8.75], [7.56, 1.28, 8.83], [-0.74, 8.64, 10.15], [4.43, 6.73, 10.27], [2.1, 6.54, 10.23], [-0.47, 2.34, 10.4], [-1.54, 4.38, 10.48], [4.63, 0.0, 10.5], [6.66, 6.42, 10.54], [4.1, 2.22, 10.72], [1.75, 2.04, 10.71], [6.93, 0.08, 10.8], [-1.35, 7.52, 12.08], [6.68, 3.27, 12.16], [4.1, 5.64, 12.17], [-0.49, 5.32, 12.25], [1.74, 5.74, 12.32], [7.93, 1.37, 12.32], [2.08, 3.5, 12.39], [0.86, 7.94, 12.48], [0.86, 0.82, 12.49], [4.45, 3.42, 12.56], [3.95, 8.74, 13.9], [7.54, 4.51, 13.98], [-2.35, 6.8, 13.99], [3.83, 1.87, 14.12], [4.64, 6.56, 14.22], [1.55, 2.19, 14.22], [-0.74, 2.5, 14.31], [2.35, 6.32, 14.44], [1.74, 8.61, 14.45], [5.33, 4.38, 14.54], [7.93, 0.96, 15.87], [2.24, 3.55, 15.94], [-0.86, 5.19, 15.96], [1.01, 0.88, 16.04], [-1.74, 7.38, 16.11], [4.45, 3.01, 16.11], [0.49, 7.81, 16.18], [5.18, 7.49, 16.26], [5.7, 1.11, 16.28], [1.35, 5.61, 16.35], [5.45, 4.3, 17.69], [1.35, 2.32, 17.77], [8.27, 2.14, 17.78], [2.6, 6.7, 17.91], [4.64, 0.0, 18.01], [-1.55, 4.38, 18.01], [3.58, 2.05, 18.1], [-2.08, 6.61, 18.23], [4.83, 6.43, 18.24], [0.74, 4.45, 18.32], [4.83, 3.15, 19.71], [0.47, 7.66, 19.74], [1.02, 1.27, 19.76], [5.69, 0.94, 19.86], [7.92, 1.36, 19.88], [1.73, 5.75, 19.89], [5.18, 7.88, 19.95], [7.08, 3.57, 20.04], [3.94, 5.22, 20.03], [-1.77, 7.8, 20.12], [0.83, 4.36, 21.51], [4.38, 0.15, 21.57], [3.77, 2.35, 21.58], [6.89, 6.28, 21.76], [1.53, 2.17, 21.83], [4.57, 6.55, 21.8], [2.31, 6.93, 21.86], [8.58, 1.73, 22.04], [-1.42, 4.23, 22.02], [-0.92, 8.69, 22.14], [1.74, 5.33, 23.38], [5.25, 7.78, 23.84], [5.16, 0.74, 23.72], [3.85, 4.97, 23.01], [4.41, 3.06, 23.74], [-1.8, 7.37, 23.65], [6.46, 3.01, 23.05], [2.05, 3.12, 23.9], [-0.59, 5.52, 23.97], [7.4, 1.19, 23.79], [-1.43, 7.92, 41.09], [-0.45, 6.02, 41.61], [-1.21, 4.95, 39.81], [2.67, 0.6, 39.77], [-1.21, 8.23, 37.96], [-0.43, 6.05, 37.97], [-1.21, 4.95, 36.18], [2.67, 0.59, 36.18], [-1.21, 8.23, 34.38], [-0.43, 6.06, 34.38], [-1.21, 4.95, 32.59], [2.67, 0.59, 32.59], [-1.21, 8.23, 30.79], [-0.43, 6.06, 30.79], [-1.22, 4.94, 29.01], [2.67, 0.6, 29.02], [-1.25, 8.2, 27.3], [-0.41, 6.06, 27.23], [-1.1, 4.95, 25.34], [2.56, 0.5, 25.49], [1.66, 5.73, 41.09], [2.64, 3.83, 41.61], [1.88, 2.76, 39.81], [2.67, 7.16, 39.77], [1.88, 6.04, 37.96], [2.66, 3.86, 37.97], [1.88, 2.76, 36.18], [2.67, 7.15, 36.18], [1.88, 6.04, 34.38], [2.67, 3.87, 34.38], [1.88, 2.76, 32.59], [2.67, 7.15, 32.59], [1.88, 6.04, 30.79], [2.67, 3.87, 30.79], [1.9, 2.76, 28.97], [2.68, 7.16, 29.03], [1.88, 6.0, 27.3], [2.7, 3.85, 27.13], [1.73, 2.63, 25.31], [2.63, 7.06, 25.53], [7.85, 1.36, 41.09], [5.73, 8.21, 41.61], [4.98, 7.14, 39.81], [-0.42, 2.78, 39.77], [8.07, 1.67, 37.96], [5.76, 8.24, 37.97], [4.98, 7.14, 36.18], [-0.43, 2.78, 36.18], [8.07, 1.67, 34.38], [5.76, 8.25, 34.38], [4.98, 7.14, 32.59], [-0.43, 2.78, 32.59], [8.07, 1.67, 30.79], [5.76, 8.25, 30.79], [4.97, 7.14, 28.98], [-0.42, 2.78, 29.04], [8.02, 1.66, 27.3], [5.73, 8.26, 27.16], [4.87, 7.1, 25.21], [-0.45, 2.79, 25.59], [4.76, 3.55, 41.09], [5.73, 1.65, 41.61], [4.98, 0.58, 39.81], [5.76, 4.97, 39.77], [4.97, 3.85, 37.96], [5.76, 1.68, 37.97], [4.98, 0.57, 36.18], [5.76, 4.97, 36.18], [4.98, 3.86, 34.38], [5.76, 1.68, 34.38], [4.98, 0.57, 32.59], [5.76, 4.97, 32.59], [4.98, 3.86, 30.79], [5.76, 1.68, 30.79], [4.98, 0.59, 28.95], [5.77, 4.97, 29.02], [5.04, 3.91, 27.22], [5.74, 1.7, 27.07], [4.74, 0.21, 25.09], [5.86, 5.07, 25.48]], "largest_force_eV_per_A": 0.052}, "notes_on_the_results": {"warnings": ["In the slab of BeSe, the elements' potentials have shifted from the bulk's by amounts that differ by 0.28 eV, and their mean places its edges."]}, "run_times": ["structure search with the learned potential PET-MAD and D3 (180 atoms): 391 s on 16 vCPUs (AMD EPYC).", "r²SCAN+rVV10 potentials and edges of a bulk crystal in our DFT code (40 atoms): 15 s on 16 vCPUs (AMD EPYC).", "HSE06 band edges of a bulk crystal in our DFT code (40 atoms): 206 s on 60 vCPUs (AMD EPYC).", "r²SCAN+rVV10 potentials and edges of a bulk crystal in our DFT code (2 atoms): 5 s on 16 vCPUs (Intel Xeon).", "HSE06 band edges of a bulk crystal in our DFT code (2 atoms): 9 s on 16 vCPUs (AMD EPYC).", "r²SCAN+rVV10 relaxation of a slab in our DFT code, 4 runs (100 to 180 atoms): 171 to 1,196 s each on 16 vCPUs (AMD EPYC).", "r²SCAN+rVV10 single point of a slab in our DFT code, 4 runs (100 to 180 atoms): 217 to 7,357 s each on 16 vCPUs (AMD EPYC, Intel Xeon).", "r²SCAN+rVV10 relaxation of a slab in our DFT code (80 atoms): 21 s on 16 vCPUs (AMD EPYC).", "r²SCAN+rVV10 single point of a slab in our DFT code (80 atoms): 105 s on 16 vCPUs (Intel Xeon)."]}